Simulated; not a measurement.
{"formula": "AcTeCl", "space_group": "Pnma", "property": "Bader charges", "method": {"name": "r²SCAN+rVV10, with Bader's analysis of the density", "program": "our DFT code", "known_error": "In our tests on over 100 crystals, our DFT code's and VASP's mean charges of an element differed by 0.01 e in the median, and by about 0.3 e at most, in perchlorates, where our DFT code's match a calculation with all the electrons."}, "notes": ["A Bader charge is not an oxidation state: in a salt it's usually smaller, and in an alloy it also counts how the atoms share the space.", "Our own script averages the atoms' charges, and gives any maximum of the density on a bond between two like atoms of a non-metal or metalloid to those atoms.", "The values leave out spin–orbit coupling.", "The remaining notes are on the crystal's structure and ground state.", "The gap in r²SCAN+rVV10 is typically 20 to 30% too narrow, by our tests.", "With spin–orbit coupling a gap in r²SCAN+rVV10 is usually too narrow, so it needn't be nearer the real one than the gap without."], "structure": {"cell": {"a": 8.169, "b": 4.676, "c": 9.643}, "sites": [["Ac", "4c", 0.2399, 0.25, 0.1294], ["Te", "4c", 0.4614, 0.25, 0.8285], ["Cl", "4c", 0.366, 0.25, 0.4401]], "relaxed_in": "r²SCAN+rVV10", "starting_structure": "a guess, made by putting other elements into another crystal's structure, and relaxing or resizing it with learned potentials"}, "values": {"mean_charges_e": {"Ac": 2.05, "Te": -1.23, "Cl": -0.82}, "mean_basin_volumes_Å3": {"Ac": 24.7, "Te": 41.6, "Cl": 25.8}}, "ground_state": {"method": "r²SCAN+rVV10", "program": "our DFT code", "energy_above_hull_meV_per_atom": 0, "magnetic_order": "none"}, "run_times": {"this_property": ["Our DFT code, r²SCAN+rVV10 single point with Bader charges (12 atoms, 108 k-points): 79 s on 4 vCPUs (Intel Xeon)."]}}